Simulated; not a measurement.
{"formula": "Rb3LuP2S8", "space_group": "P2_1", "property": "orbital make-up of the electronic states", "method": {"name": "r²SCAN+rVV10, with Löwdin's projections of the states", "program": "our DFT code", "known_error": "In our tests on 61 crystals, our DFT code and VASP agreed within 0.05 eV on a centre and 1 point on a share nine times in ten, but another choice of orbitals often changes a share by 10 to 60% of itself, and typically moves a centre by 0.1 eV, or by 0.3 for an early metal's d and 0.7 for a metal's p."}, "notes": ["Our DFT code projects the states on free atoms' orbitals, made orthogonal by Löwdin's method, and our own script averages over energy, so counts and shares are approximate.", "A shell's centre is the mean energy of the middle 80% of its filled states, over all its element's atoms, and its marks are the means around their 10% and 90% points. Its count includes its share of the bonds, so a formally empty shell has one too.", "Energies are from the valence-band top, and states are counted down to −12 eV, or −17 for Rb 4p, Lu 5d, P 3p and S 3p. A shell may have gaps between its marks, so its centre is a mean and needn't be a level. Weight in a distant band can pull a mark far out, and the centre too.", "The shares of the highest filled and the lowest empty state are means over any states that are degenerate with them. Those within 0.3 eV can differ, since a flatter band nearby can outweigh that state.", "The rest of the states lies in shells that aren't named, such as most elements' outer s, or in no orbital, as between the atoms. At the lowest empty state it is so large that the named shells are a poor description. Most metals' empty p shells aren't projected on, so their neighbours' counts and shares take in part of that weight.", "The d shell of Lu is wide enough to take in part of the neighbours' states, so its weight in the filled states can be too high.", "r²SCAN puts Lu's filled 4f levels too high, so their centre is too shallow.", "These states are calculated without spin–orbit coupling, which would split Lu 4f and Rb 4p.", "The remaining notes are on the crystal's structure and ground state.", "The gap in r²SCAN+rVV10 is typically 20 to 30% too narrow, by our tests."], "values": {"filled_shells": {"Rb 4p": {"electrons_per_atom": 6.0, "centre_eV": -10.15, "lower_mark_eV": -10.4, "upper_mark_eV": -9.9}, "Lu 5d": {"electrons_per_atom": 1.8, "centre_eV": null, "lower_mark_eV": null, "upper_mark_eV": -1.1}, "Lu 4f": {"electrons_per_atom": 14.0, "centre_eV": -4.27, "lower_mark_eV": -4.3, "upper_mark_eV": -4.2}, "P 3p": {"electrons_per_atom": 2.8, "centre_eV": null, "lower_mark_eV": null, "upper_mark_eV": -4.3}, "S 3p": {"electrons_per_atom": 4.7, "centre_eV": -2.23, "lower_mark_eV": -5.7, "upper_mark_eV": -0.5}}, "shares_within_0.3_eV_of_the_valence_band_top_percent": {"S 3p": 97, "Lu 5d": 1, "the rest": 2}, "shares_within_0.3_eV_of_the_conduction_band_bottom_percent": {"S 3p": 38, "Lu 5d": 22, "P 3p": 2, "the rest": 38}, "shares_of_the_highest_filled_state_percent": {"S 3p": 98, "Lu 5d": 1, "the rest": 2}, "shares_of_the_lowest_empty_state_percent": {"S 3p": 40, "Lu 5d": 19, "P 3p": 1, "the rest": 41}}, "structure": {"cell": {"a": 9.257, "b": 6.679, "c": 11.706, "beta": 90.5}, "sites": [["Rb", "2a", 0.09, 0, 0.1571], ["Rb", "2a", 0.1226, 0.4995, 0.4002], ["Rb", "2a", 0.3554, 0.4991, 0.9375], ["Lu", "2a", 0.3933, 0.0193, 0.6397], ["P", "2a", 0.149, -0.0014, 0.8259], ["P", "2a", 0.4069, 0.9821, 0.348], ["S", "2a", 0.0523, 0.4939, 0.1104], ["S", "2a", 0.1783, 0.2476, 0.7234], ["S", "2a", 0.1835, 0.7625, 0.7156], ["S", "2a", 0.2242, 0.9949, 0.4461], ["S", "2a", 0.311, -0.0021, 0.9433], ["S", "2a", 0.4015, 0.7386, 0.2428], ["S", "2a", 0.4242, 0.2379, 0.2547], ["S", "2a", 0.4276, 0.4268, 0.5382]], "relaxed_in": "r²SCAN+rVV10", "starting_structure": "a guess, made by putting other elements into another crystal's structure, and relaxing or resizing it with learned potentials"}, "ground_state": {"method": "r²SCAN+rVV10", "program": "our DFT code", "energy_above_hull_meV_per_atom": 0, "magnetic_order": "none"}, "notes_on_the_results": {"notes": ["Part of Lu 5d lies far down, among the s bands, which pull its lower mark down to −13.0 eV, and can pull its centre too, which comes out at −4.09 eV, so neither is given as a value.", "Part of P 3p lies far down, among the s bands, which pull its lower mark down to −13.0 eV, and can pull its centre too, which comes out at −7.70 eV, so neither is given as a value.", "The highest energy at which Rb 4p holds most of the states is −9.81 eV, and the next band begins 1.15 eV above that."]}, "run_times": {"this_property": ["Our DFT code, r²SCAN+rVV10 single point with density of states (28 atoms, 36 k-points, 270-point k-mesh for the density of states): 3.3 min on 16 vCPUs (Intel Xeon)."]}}